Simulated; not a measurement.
{"series": "Ordered monolayers: R–COOH → RCOO* + ½ H₂; bare Ru(0001); 2.27 molecules per nm²", "what_changes": "the tail", "about": "These values are gathered from the members' own records, and the series may have further members that aren't given here. A pair of members is compared in the methods that have both. The methods disagree on it if two put it in opposite orders, each by more than any stated margin, and it's otherwise too close to tell if one is within that margin. Signs are counted likewise. A percentage is null where the mean size is within the margin. Agreement between methods doesn't show that they're right.", "quantities": [{"quantity": "the energy of the equation, per molecule, in eV", "methods_and_checks": ["Plane-wave PAW DFT in VASP 6.6.1, at 0 K with no vibrations. rev-vdW-DF2 relaxed the structures, and r²SCAN+rVV10, optB88-vdW and BEEF-vdW are single points on those. These calculations missed our marks against measured monolayers, as their changes of work function are off by 69 to 87%, mostly too negative, and their energies are unchecked. A second, harder search of 55 random layers found a packing over 0.1 eV lower for 3 of them, by up to 0.3 eV (16%). It moved their changes of work function, which depend strongly on the packing, by about 0.14 eV (12%) on average, and by up to 1.6 eV."], "members": [{"member": "R = 1H,1H,2H,2H-perfluorohexyl", "rev-vdW-DF2": -1.68, "r²SCAN+rVV10": -1.91, "optB88-vdW": -1.95, "BEEF-vdW": -1.43}, {"member": "R = 1H,1H,2H,2H-perfluorodecyl", "rev-vdW-DF2": -1.83, "r²SCAN+rVV10": -2.13, "optB88-vdW": -2.29, "BEEF-vdW": -1.68}], "agreement": {"margin": 0.1, "all methods": {"on_each_member's_sign": {"agree": 2, "disagree": 0}, "on_each_pair's_order": {"agree": 1, "disagree": 0}}, "r²SCAN+rVV10 against rev-vdW-DF2": {"on_each_member's_sign": {"agree": 2, "disagree": 0}, "on_each_pair's_order": {"agree": 1, "disagree": 0}, "mean_difference": -0.265, "mean_absolute_difference_as_percent_of_the_mean_size": 15.1, "mean_absolute_difference_in_changes_between_members_as_percent_of_their_mean_size": 46.7}, "optB88-vdW against rev-vdW-DF2": {"on_each_member's_sign": {"agree": 2, "disagree": 0}, "on_each_pair's_order": {"agree": 1, "disagree": 0}, "mean_difference": -0.365, "mean_absolute_difference_as_percent_of_the_mean_size": 20.8, "mean_absolute_difference_in_changes_between_members_as_percent_of_their_mean_size": 126.7}, "BEEF-vdW against rev-vdW-DF2": {"on_each_member's_sign": {"agree": 2, "disagree": 0}, "on_each_pair's_order": {"agree": 1, "disagree": 0}, "mean_difference": 0.2, "mean_absolute_difference_as_percent_of_the_mean_size": 11.4, "mean_absolute_difference_in_changes_between_members_as_percent_of_their_mean_size": 66.7}}}, {"quantity": "the change of work function, in eV", "methods_and_checks": ["Plane-wave PAW DFT in VASP 6.6.1, at 0 K with no vibrations. rev-vdW-DF2 relaxed the structures, and r²SCAN+rVV10, optB88-vdW and BEEF-vdW are single points on those. These calculations missed our marks against measured monolayers, as their changes of work function are off by 69 to 87%, mostly too negative, and their energies are unchecked. A second, harder search of 55 random layers found a packing over 0.1 eV lower for 3 of them, by up to 0.3 eV (16%). It moved their changes of work function, which depend strongly on the packing, by about 0.14 eV (12%) on average, and by up to 1.6 eV."], "members": [{"member": "R = 1H,1H,2H,2H-perfluorohexyl", "rev-vdW-DF2": -0.74, "r²SCAN+rVV10": -0.75, "optB88-vdW": -0.72, "BEEF-vdW": -0.6}, {"member": "R = 1H,1H,2H,2H-perfluorodecyl", "rev-vdW-DF2": -0.72, "r²SCAN+rVV10": -0.73, "optB88-vdW": -0.69, "BEEF-vdW": -0.57}], "agreement": {"margin": 0.3, "all methods": {"on_each_member's_sign": {"agree": 2, "disagree": 0}, "on_each_pair's_order": {"agree": 0, "disagree": 0, "too_close_to_tell": 1}}, "r²SCAN+rVV10 against rev-vdW-DF2": {"on_each_member's_sign": {"agree": 2, "disagree": 0}, "on_each_pair's_order": {"agree": 0, "disagree": 0, "too_close_to_tell": 1}, "mean_difference": -0.01, "mean_absolute_difference_as_percent_of_the_mean_size": 1.4, "mean_absolute_difference_in_changes_between_members_as_percent_of_their_mean_size": null}, "optB88-vdW against rev-vdW-DF2": {"on_each_member's_sign": {"agree": 2, "disagree": 0}, "on_each_pair's_order": {"agree": 0, "disagree": 0, "too_close_to_tell": 1}, "mean_difference": 0.025, "mean_absolute_difference_as_percent_of_the_mean_size": 3.4, "mean_absolute_difference_in_changes_between_members_as_percent_of_their_mean_size": null}, "BEEF-vdW against rev-vdW-DF2": {"on_each_member's_sign": {"agree": 2, "disagree": 0}, "on_each_pair's_order": {"agree": 0, "disagree": 0, "too_close_to_tell": 1}, "mean_difference": 0.145, "mean_absolute_difference_as_percent_of_the_mean_size": 19.9, "mean_absolute_difference_in_changes_between_members_as_percent_of_their_mean_size": null}}}]}